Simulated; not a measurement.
{"series": "The cleavage of fcc Rh on (1 1 1), with guests between sites, 1 in 4 cells", "what_changes": "the guest", "about": "These values are gathered from the members' own records, and the series may have further members that aren't given here. A pair of members is compared in the methods that have both. The methods disagree on it if two put it in opposite orders, each by more than any stated margin, and it's otherwise too close to tell if one is within that margin. Signs are counted likewise. A percentage is null where the mean size is within the margin. Agreement between methods doesn't show that they're right.", "quantities": [{"quantity": "the change in the relaxed work of separation, in eV for each guest", "methods_and_checks": [{"for": ["H"], "about": "The work of separation is the energy to part the crystal at a cut, per unit area, and so is the sum of the two new faces' energies. The rigid one moves the two sides apart with no atom relaxed, and the traction is its slope with the opening. The relaxed work's change for each guest is the guest's energy on the new face less that in the crystal, which is the segregation energy in Rice and Wang's theory of embrittlement. A negative one weakens the crystal. The number of guests is fixed, as in a fast fracture, and every cell is neutral. r²SCAN relaxed a member in VASP 6.6.1 (a patched build), and any other functional is a single point on its structures, strained to its own lattice but for HSE06 and r²SCAN+rVV10. On the cases calculated so far, the main method passed its check against published measurements, most of them taken from abstracts or at second hand: against hydrogen's measured heats of adsorption on metals, less those of solution, the sign was right in 16 of 16. The size was off by 27% (0.19 eV) at the median of 16, and typically 1.3 times the measured one, and the order was right in 96% of the pairs whose measurements differ by over 30%."}, {"for": ["He", "B", "C", "N", "O", "F"], "about": "The work of separation is the energy to part the crystal at a cut, per unit area, and so is the sum of the two new faces' energies. The rigid one moves the two sides apart with no atom relaxed, and the traction is its slope with the opening. The relaxed work's change for each guest is the guest's energy on the new face less that in the crystal, which is the segregation energy in Rice and Wang's theory of embrittlement. A negative one weakens the crystal. The number of guests is fixed, as in a fast fracture, and every cell is neutral. r²SCAN relaxed a member in VASP 6.6.1 (a patched build), and any other functional is a single point on its structures, strained to its own lattice but for HSE06 and r²SCAN+rVV10. Values of this sort haven't been checked against measurements."}], "members": [{"member": "H", "note": "From either of two starts, a single point for PBEsol's value kept under half the moments of the state that it repeats, so it may be another magnetic state's. From either of two starts, a single point for RPBE's value kept under half the moments of the state that it repeats, so it may be another magnetic state's. r²SCAN gave the host's atoms at the faces moments of up to 0.46 μB, though the crystal isn't a magnet. It tends to overstate metals' magnetism.", "r2SCAN": -0.86, "PBEsol": -0.8, "RPBE": -0.75, "r2SCAN+rVV10": -0.87}, {"member": "He", "note": "From either of two starts, a single point for PBEsol's value kept under half the moments of the state that it repeats, so it may be another magnetic state's. From either of two starts, a single point for RPBE's value kept under half the moments of the state that it repeats, so it may be another magnetic state's. r²SCAN gave the host's atoms at the faces moments of up to 0.56 μB, though the crystal isn't a magnet. It tends to overstate metals' magnetism. The guest has left the face and is nearly free. The forces there are under the relaxation's tolerance, so its height means little.", "r2SCAN": -5.1, "PBEsol": -5.09, "RPBE": -5.15, "r2SCAN+rVV10": -5.13}, {"member": "B", "note": "From either of two starts, a single point for PBEsol's value kept under half the moments of the state that it repeats, so it may be another magnetic state's. From either of two starts, a single point for RPBE's value kept under half the moments of the state that it repeats, so it may be another magnetic state's. r²SCAN gave the host's atoms at the faces moments of up to 0.56 μB, though the crystal isn't a magnet. It tends to overstate metals' magnetism.", "r2SCAN": -0.15, "PBEsol": -0.12, "RPBE": 0.05, "r2SCAN+rVV10": -0.2}, {"member": "C", "note": "From either of two starts, a single point for PBEsol's value kept under half the moments of the state that it repeats, so it may be another magnetic state's. From either of two starts, a single point for RPBE's value kept under half the moments of the state that it repeats, so it may be another magnetic state's. r²SCAN gave the host's atoms at the faces moments of up to 0.57 μB, though the crystal isn't a magnet. It tends to overstate metals' magnetism.", "r2SCAN": -0.74, "PBEsol": -0.63, "RPBE": -0.63, "r2SCAN+rVV10": -0.74}, {"member": "N", "note": "From either of two starts, a single point for PBEsol's value kept under half the moments of the state that it repeats, so it may be another magnetic state's. From either of two starts, a single point for RPBE's value kept under half the moments of the state that it repeats, so it may be another magnetic state's. r²SCAN gave the host's atoms at the faces moments of up to 0.57 μB, though the crystal isn't a magnet. It tends to overstate metals' magnetism.", "r2SCAN": -2.17, "PBEsol": -2.17, "RPBE": -2.14, "r2SCAN+rVV10": -2.16}, {"member": "O", "note": "From either of two starts, a single point for PBEsol's value kept under half the moments of the state that it repeats, so it may be another magnetic state's. From either of two starts, a single point for RPBE's value kept under half the moments of the state that it repeats, so it may be another magnetic state's. r²SCAN gave the host's atoms at the faces moments of up to 0.66 μB, though the crystal isn't a magnet. It tends to overstate metals' magnetism.", "r2SCAN": -3.2, "PBEsol": -3.51, "RPBE": -3.21, "r2SCAN+rVV10": -3.25}, {"member": "F", "note": "From either of two starts, a single point for PBEsol's value kept under half the moments of the state that it repeats, so it may be another magnetic state's. From either of two starts, a single point for RPBE's value kept under half the moments of the state that it repeats, so it may be another magnetic state's. r²SCAN gave the host's atoms at the faces moments of up to 0.68 μB, though the crystal isn't a magnet. It tends to overstate metals' magnetism.", "r2SCAN": -5.27, "PBEsol": -5.65, "RPBE": -5.18, "r2SCAN+rVV10": -5.42}], "agreement": {"margin": 0.03, "all methods": {"on_each_member's_sign": {"agree": 6, "disagree": 1}, "on_each_pair's_order": {"agree": 20, "disagree": 0, "too_close_to_tell": 1}}, "PBEsol against r2SCAN": {"on_each_member's_sign": {"agree": 7, "disagree": 0}, "on_each_pair's_order": {"agree": 21, "disagree": 0}, "mean_difference": -0.0686, "mean_absolute_difference_as_percent_of_the_mean_size": 5.1, "mean_absolute_difference_in_changes_between_members_as_percent_of_their_mean_size": 8.5}, "RPBE against r2SCAN": {"on_each_member's_sign": {"agree": 6, "disagree": 1}, "on_each_pair's_order": {"agree": 20, "disagree": 0, "too_close_to_tell": 1}, "mean_difference": 0.0686, "mean_absolute_difference_as_percent_of_the_mean_size": 3.4, "mean_absolute_difference_in_changes_between_members_as_percent_of_their_mean_size": 4.0}, "r2SCAN+rVV10 against r2SCAN": {"on_each_member's_sign": {"agree": 7, "disagree": 0}, "on_each_pair's_order": {"agree": 21, "disagree": 0}, "mean_difference": -0.04, "mean_absolute_difference_as_percent_of_the_mean_size": 1.7, "mean_absolute_difference_in_changes_between_members_as_percent_of_their_mean_size": 2.3}}}, {"quantity": "the change in the peak of the rigid traction, in per cent", "methods_and_checks": [{"for": ["H"], "about": "The work of separation is the energy to part the crystal at a cut, per unit area, and so is the sum of the two new faces' energies. The rigid one moves the two sides apart with no atom relaxed, and the traction is its slope with the opening. The relaxed work's change for each guest is the guest's energy on the new face less that in the crystal, which is the segregation energy in Rice and Wang's theory of embrittlement. A negative one weakens the crystal. The number of guests is fixed, as in a fast fracture, and every cell is neutral. r²SCAN relaxed a member in VASP 6.6.1 (a patched build), and any other functional is a single point on its structures, strained to its own lattice but for HSE06 and r²SCAN+rVV10. On the cases calculated so far, the main method passed its check against published measurements, most of them taken from abstracts or at second hand: against hydrogen's measured heats of adsorption on metals, less those of solution, the sign was right in 16 of 16. The size was off by 27% (0.19 eV) at the median of 16, and typically 1.3 times the measured one, and the order was right in 96% of the pairs whose measurements differ by over 30%."}, {"for": ["He", "B", "C", "N", "O", "F"], "about": "The work of separation is the energy to part the crystal at a cut, per unit area, and so is the sum of the two new faces' energies. The rigid one moves the two sides apart with no atom relaxed, and the traction is its slope with the opening. The relaxed work's change for each guest is the guest's energy on the new face less that in the crystal, which is the segregation energy in Rice and Wang's theory of embrittlement. A negative one weakens the crystal. The number of guests is fixed, as in a fast fracture, and every cell is neutral. r²SCAN relaxed a member in VASP 6.6.1 (a patched build), and any other functional is a single point on its structures, strained to its own lattice but for HSE06 and r²SCAN+rVV10. Values of this sort haven't been checked against measurements."}], "members": [{"member": "H", "note": "From either of two starts, a single point for PBEsol's value kept under half the moments of the state that it repeats, so it may be another magnetic state's. From either of two starts, a single point for RPBE's value kept under half the moments of the state that it repeats, so it may be another magnetic state's. r²SCAN gave the host's atoms at the faces moments of up to 0.46 μB, though the crystal isn't a magnet. It tends to overstate metals' magnetism.", "r2SCAN": -8.3, "PBEsol": -7.3, "RPBE": -7.2, "r2SCAN+rVV10": -7.8}, {"member": "He", "note": "From either of two starts, a single point for PBEsol's value kept under half the moments of the state that it repeats, so it may be another magnetic state's. From either of two starts, a single point for RPBE's value kept under half the moments of the state that it repeats, so it may be another magnetic state's. r²SCAN gave the host's atoms at the faces moments of up to 0.56 μB, though the crystal isn't a magnet. It tends to overstate metals' magnetism. The guest has left the face and is nearly free. The forces there are under the relaxation's tolerance, so its height means little.", "r2SCAN": -51.1, "PBEsol": -46.7, "RPBE": -55.8, "r2SCAN+rVV10": -47.7}, {"member": "B", "note": "From either of two starts, a single point for PBEsol's value kept under half the moments of the state that it repeats, so it may be another magnetic state's. From either of two starts, a single point for RPBE's value kept under half the moments of the state that it repeats, so it may be another magnetic state's. r²SCAN gave the host's atoms at the faces moments of up to 0.56 μB, though the crystal isn't a magnet. It tends to overstate metals' magnetism.", "r2SCAN": -2.6, "PBEsol": -2.8, "RPBE": 1.2, "r2SCAN+rVV10": -3.1}, {"member": "C", "note": "From either of two starts, a single point for PBEsol's value kept under half the moments of the state that it repeats, so it may be another magnetic state's. From either of two starts, a single point for RPBE's value kept under half the moments of the state that it repeats, so it may be another magnetic state's. r²SCAN gave the host's atoms at the faces moments of up to 0.57 μB, though the crystal isn't a magnet. It tends to overstate metals' magnetism.", "r2SCAN": 0.5, "PBEsol": 2.1, "RPBE": 4.6, "r2SCAN+rVV10": 0.1}, {"member": "N", "note": "From either of two starts, a single point for PBEsol's value kept under half the moments of the state that it repeats, so it may be another magnetic state's. From either of two starts, a single point for RPBE's value kept under half the moments of the state that it repeats, so it may be another magnetic state's. r²SCAN gave the host's atoms at the faces moments of up to 0.57 μB, though the crystal isn't a magnet. It tends to overstate metals' magnetism.", "r2SCAN": -17.2, "PBEsol": -14.1, "RPBE": -16.6, "r2SCAN+rVV10": -16.0}, {"member": "O", "note": "From either of two starts, a single point for PBEsol's value kept under half the moments of the state that it repeats, so it may be another magnetic state's. From either of two starts, a single point for RPBE's value kept under half the moments of the state that it repeats, so it may be another magnetic state's. r²SCAN gave the host's atoms at the faces moments of up to 0.66 μB, though the crystal isn't a magnet. It tends to overstate metals' magnetism.", "r2SCAN": -23.1, "PBEsol": -23.0, "RPBE": -27.7, "r2SCAN+rVV10": -21.5}, {"member": "F", "note": "From either of two starts, a single point for PBEsol's value kept under half the moments of the state that it repeats, so it may be another magnetic state's. From either of two starts, a single point for RPBE's value kept under half the moments of the state that it repeats, so it may be another magnetic state's. r²SCAN gave the host's atoms at the faces moments of up to 0.68 μB, though the crystal isn't a magnet. It tends to overstate metals' magnetism.", "r2SCAN": -48.8, "PBEsol": -47.5, "RPBE": -55.3, "r2SCAN+rVV10": -45.6}], "agreement": {"margin": 1.0, "all methods": {"on_each_member's_sign": {"agree": 5, "disagree": 1, "too_close_to_tell": 1}, "on_each_pair's_order": {"agree": 20, "disagree": 0, "too_close_to_tell": 1}}, "PBEsol against r2SCAN": {"on_each_member's_sign": {"agree": 6, "disagree": 0, "too_close_to_tell": 1}, "on_each_pair's_order": {"agree": 20, "disagree": 0, "too_close_to_tell": 1}, "mean_difference": 1.61, "mean_absolute_difference_as_percent_of_the_mean_size": 7.7, "mean_absolute_difference_in_changes_between_members_as_percent_of_their_mean_size": 7.8}, "RPBE against r2SCAN": {"on_each_member's_sign": {"agree": 5, "disagree": 1, "too_close_to_tell": 1}, "on_each_pair's_order": {"agree": 20, "disagree": 0, "too_close_to_tell": 1}, "mean_difference": -0.886, "mean_absolute_difference_as_percent_of_the_mean_size": 16.8, "mean_absolute_difference_in_changes_between_members_as_percent_of_their_mean_size": 20.8}, "r2SCAN+rVV10 against r2SCAN": {"on_each_member's_sign": {"agree": 6, "disagree": 0, "too_close_to_tell": 1}, "on_each_pair's_order": {"agree": 21, "disagree": 0}, "mean_difference": 1.29, "mean_absolute_difference_as_percent_of_the_mean_size": 7.1, "mean_absolute_difference_in_changes_between_members_as_percent_of_their_mean_size": 7.6}}}]}